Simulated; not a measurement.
{"material": "Fm-3m HfO₂(111) on P4₂/mnm TiO₂(100)", "family": "junctions of semiconductors and insulators", "design": {"substrate": "TiO2", "film": "HfO2 Fm-3m", "fit": 1}, "method": "One abrupt interface between two stoichiometric slabs in vacuum, at 0 K, with the film strained to the substrate. Indices are on the axes of each space group's standard setting. Each crystal was relaxed beforehand in r²SCAN+rVV10 in VASP. The learned potential PET-MAD ranked its faces and endings, and with D3 chose the arrangement, and but for magnetic metals and some other magnets set the film's thinning and inner displacements and each slab's far face, which DFT holds as they are. r²SCAN+rVV10 in our DFT code (PAW, 480 eV, dipole correction) relaxed up to 6 Å on each side of the interface, and the same atoms of each slab alone, for up to three pairs of endings. The values are those of the pair with the highest work of separation less the cost of its two cuts, which is the potential's less what the bare slabs gain in DFT. Band edges are those of the unstrained bulk crystals in HSE06, plus any spin–orbit shift from r²SCAN in VASP, lined up by the atoms' potentials in each slab's middle, and followed to the interface along any field there.", "check_against_measurements": {"summary": "The valence offsets were compared with published measurements on 103 pairs, whatever face was measured, and the conduction offsets on 40, many of them derived from measured gaps. They were 0.91 and 0.93 eV off (root mean square). Half of the valence offsets were within 0.38 eV, but 19 missed by over 1 eV, and the worst by 3.9 eV. Sorted afterwards, those with a face that is said to be made neutral by a partly filled plane, or with a warning of a field, did no better than predicting no change, and those with a gap of over 6 eV were about 1.2 eV off. The work and the dipole are unchecked. About a fifth of the library was added after this comparison: most of its magnets, ordered alloys and semimetals, every crystal of over 24 atoms, and those with Pr, Nd or a noble gas.", "properties": {"valence offset": {"bar": "missed, with a mean error in a change of 0.92 eV, against a bar of 0.35 and 1.76 for predicting no change", "least_change_taken_as_resolved": "0.95 eV"}, "conduction offset": {"bar": "missed, with a mean error in a change of 0.70 eV, against a bar of 0.35 and 1.42 for predicting no change", "least_change_taken_as_resolved": "0.95 eV"}}}, "known_limit": "Our DFT code often warns that a k-mesh, which is shifted off Γ, lacks the crystal's symmetry. For 107 bulk crystals with that warning, the HSE06 gaps were within 0.1 eV of VASP's. Its effect on the slabs is untested.", "warnings": ["Nothing tests how far the two crystals would react in time, or whether this interface could be grown. Other faces, endings or oxygen contents can give very different values."], "caution": "Some of these results are doubtful; see the notes after them.", "substrate": {"formula": "TiO2", "space_group": "P4_2/mnm", "lattice_lengths_A": [4.587, 4.587, 2.957], "face": "(100)", "cells_in_the_ending": 1, "outer_planes_before_relaxing": "O, Ti at 0.9 Å, O at 1.8 Å, O at 2.3 Å", "on_the_relaxed_bare_face": "each element's outermost atom lies at a depth of 0.0 Å for O and 1.0 Å for Ti", "hse06_gap_eV": 3.37, "r2scan_rvv10_gap_without_spin_orbit_coupling_eV": 2.21, "spin_orbit_coupling_included": false, "bare_ionisation_energy_eV": 8.38, "bare_electron_affinity_eV": 5.01}, "film": {"formula": "HfO2", "space_group": "Fm-3m", "lattice_lengths_A": [5.038, 5.038, 5.038], "face": "(111)", "cells_in_the_ending": 1, "outer_planes_before_relaxing": "O, Hf at 0.7 Å, O at 1.5 Å, O at 2.9 Å", "on_the_relaxed_bare_face": "each element's outermost atom lies at a depth of 0.0 Å for O and 0.8 Å for Hf", "note": "The lattice lengths are the unstrained crystal's, and the bare levels the strained film's.", "hse06_gap_eV": 5.43, "r2scan_rvv10_gap_without_spin_orbit_coupling_eV": 4.29, "spin_orbit_coupling_included": true, "bare_ionisation_energy_eV": 7.94, "bare_electron_affinity_eV": 2.51}, "fit": "5 cells of HfO₂(111) on 4 of TiO₂(100), with [1-21] along [001], in 54.3 Å² and 201 atoms; the film is strained by +3.0% and −4.1% in the plane and +1.0% along its normal", "values": {"valence_offset_eV": -0.22, "conduction_offset_eV": 1.84, "work_of_separation_J_per_m2": 1.64, "shortest_distance_across_A": 1.79, "interface_dipole_eV": -0.66, "alignment": "straddling (type I), with the lower conduction edge in TiO₂ and the higher valence edge in TiO₂"}, "standard_errors": {}, "definitions": {"valence_offset_eV": "The film's valence edge less the substrate's.", "conduction_offset_eV": "The film's conduction edge less the substrate's.", "work_of_separation_J_per_m2": "The energy to part the interface into two relaxed slabs, with the film still strained.", "shortest_distance_across_A": "The shortest distance between an atom of the substrate and one of the film.", "interface_dipole_eV": "How far joining raises the film's levels against the substrate's, from where a common vacuum level puts them."}, "search": ["the learned potential PET-MAD, with D3's dispersion, relaxed 32 placings, and has a work of separation of 1.63 J/m² for this one", "TiO₂ ends, before relaxing and in one cell of its face, in O, Ti at 0.9 Å, O at 1.8 Å, O at 2.3 Å", "HfO₂ ends, before relaxing and in one cell of its face, in O, Hf at 0.7 Å, O at 1.5 Å, O at 2.9 Å"], "other_endings": [], "bonding": "shortest distance across 1.79 Å (O–Ti, the film's atom first); contacts within 1.17 times their covalent radii and 0.7 Å of both atoms' shortest: O–Ti 5.5 per nm² at 1.79–2.17 Å, Hf–O 7.4 per nm² at 2.05–2.29 Å", "structure": {"cell_A": [[-5.915, 0.0, 0.0], [-2.957, -9.175, 0.0], [0.0, 0.0, 51.84]], "symbols": "O Ti O O Ti O O Ti O O Ti O O Ti O O Ti O O Ti O O Ti O O Ti O O Ti O O Ti O O Ti O O Ti O O Ti O O Ti O O Ti O O Ti O O Ti O O Ti O O Ti O O Ti O O Ti O O Ti O O Ti O O Ti O O Ti O O Ti O O Ti O O Ti O O Ti O O Ti O O Ti O O Hf O O Hf O O Hf O O Hf O O Hf O O Hf O O Hf O O Hf O O Hf O O Hf O O Hf O O Hf O O Hf O O Hf O O Hf O O Hf O O Hf O O Hf O O Hf O O Hf O O Hf O O Hf O O Hf O O Hf O O Hf O O Hf O O Hf O O Hf O O Hf O O Hf O O Hf O O Hf O O Hf O O Hf O O Hf O", "substrate_atoms": 96, "positions_from_the_learned_potential_A": [[-5.92, -2.87, 6.75], [-4.44, -2.38, 7.73], [-5.91, -1.17, 8.51], [-4.44, -3.58, 9.09], [-5.92, -4.62, 9.97], [-4.44, -0.85, 10.86], [-5.91, -3.14, 11.38], [-4.44, -2.29, 12.28], [-5.91, -1.4, 13.18], [-4.44, -3.69, 13.68], [-5.91, -4.59, 14.58], [-4.44, -0.9, 15.47], [-5.91, -3.19, 15.97], [-4.44, -2.29, 16.87], [-5.91, -1.4, 17.77], [-4.44, -3.69, 18.26], [-5.91, -4.59, 19.16], [-4.43, -0.87, 20.07], [-5.9, -3.19, 20.58], [-4.39, -2.3, 21.41], [-5.92, -1.39, 22.37], [-4.33, -3.61, 22.89], [-5.92, -4.3, 23.7], [-4.46, -0.88, 24.76], [-2.96, -2.87, 6.75], [-1.48, -2.38, 7.73], [-2.95, -1.17, 8.51], [-1.48, -3.58, 9.09], [-2.97, -4.62, 9.97], [-1.48, -0.85, 10.86], [-2.96, -3.14, 11.38], [-1.48, -2.29, 12.28], [-2.96, -1.4, 13.18], [-1.48, -3.69, 13.68], [-2.96, -4.59, 14.58], [-1.48, -0.9, 15.47], [-2.96, -3.19, 15.97], [-1.48, -2.29, 16.87], [-2.96, -1.4, 17.77], [-1.48, -3.69, 18.26], [-2.96, -4.59, 19.16], [-1.49, -0.88, 20.05], [-2.98, -3.16, 20.53], [-1.41, -2.2, 21.51], [-2.95, -1.35, 22.39], [-1.57, -3.67, 22.79], [-2.94, -4.78, 23.62], [-1.46, -0.8, 24.76], [-5.92, -7.46, 6.75], [-4.44, -6.96, 7.73], [-5.91, -5.76, 8.51], [-4.44, -8.17, 9.09], [-2.97, -0.03, 9.97], [-4.44, -5.44, 10.86], [-5.91, -7.72, 11.38], [-4.44, -6.88, 12.28], [-5.91, -5.98, 13.18], [-4.44, -8.28, 13.68], [-2.96, 0.0, 14.58], [-4.44, -5.49, 15.47], [-5.91, -7.78, 15.97], [-4.44, -6.88, 16.87], [-5.91, -5.98, 17.77], [-4.44, -8.28, 18.26], [-2.96, 0.0, 19.16], [-4.43, -5.48, 20.06], [-5.92, -7.78, 20.56], [-4.55, -6.86, 21.52], [-5.93, -5.96, 22.32], [-4.49, -8.23, 22.89], [-3.05, -0.05, 23.8], [-4.47, -5.39, 24.6], [-2.96, -7.46, 6.75], [-7.4, -6.96, 7.73], [-2.95, -5.76, 8.51], [-7.39, -8.17, 9.09], [-5.92, -0.03, 9.97], [-7.39, -5.44, 10.86], [-2.96, -7.72, 11.38], [-7.39, -6.88, 12.28], [-2.96, -5.98, 13.18], [-7.39, -8.28, 13.68], [0.0, 0.0, 14.58], [-7.39, -5.49, 15.47], [-2.96, -7.78, 15.97], [-7.39, -6.88, 16.87], [-2.96, -5.98, 17.77], [-7.39, -8.28, 18.26], [0.0, 0.0, 19.16], [-7.4, -5.49, 20.06], [-2.95, -7.8, 20.57], [-7.41, -6.96, 21.38], [-2.95, -6.04, 22.35], [-7.34, -8.24, 22.9], [-3.02, -9.02, 23.85], [-7.4, -5.2, 24.75], [-6.37, -2.45, 45.09], [-4.46, -2.46, 44.27], [-5.38, -4.29, 43.52], [-4.52, -2.45, 42.12], [-5.48, -4.29, 41.37], [-6.46, -2.45, 40.62], [-5.59, -4.29, 39.16], [-6.55, -2.45, 38.42], [-4.55, -2.45, 37.68], [-6.57, -2.45, 36.23], [-4.58, -2.45, 35.48], [-5.54, -4.29, 34.74], [-4.6, -2.45, 33.29], [-5.56, -4.29, 32.55], [-6.52, -2.45, 31.8], [-5.7, -4.28, 30.32], [-6.62, -2.45, 29.57], [-4.52, -2.53, 28.82], [-6.55, -2.11, 27.39], [-4.7, -2.4, 26.48], [-5.99, -3.14, 25.06], [-3.41, -4.29, 45.09], [-1.5, -4.29, 44.27], [-2.42, -6.12, 43.52], [-1.56, -4.29, 42.12], [-2.53, -6.12, 41.37], [-3.5, -4.29, 40.62], [-2.63, -6.12, 39.16], [-3.59, -4.29, 38.42], [-1.59, -4.29, 37.68], [-3.62, -4.29, 36.23], [-1.62, -4.29, 35.48], [-2.58, -6.12, 34.74], [-1.64, -4.29, 33.29], [-2.6, -6.12, 32.55], [-3.57, -4.29, 31.8], [-2.6, -6.07, 30.39], [-3.66, -4.32, 29.68], [-1.76, -4.16, 28.71], [-5.11, -4.34, 27.01], [-7.23, -4.25, 26.66], [-2.76, -5.8, 26.9], [-3.41, -7.96, 45.09], [-7.42, -7.96, 44.27], [-5.38, -0.62, 43.52], [-7.47, -7.96, 42.12], [-5.48, -0.62, 41.37], [-3.5, -7.96, 40.62], [-5.59, -0.62, 39.16], [-3.59, -7.96, 38.42], [-7.51, -7.96, 37.68], [-3.62, -7.96, 36.23], [-7.53, -7.96, 35.48], [-5.54, -0.62, 34.74], [-7.56, -7.96, 33.29], [-5.56, -0.62, 32.55], [-3.57, -7.96, 31.8], [-5.69, -0.65, 30.32], [-3.7, -7.94, 29.59], [-7.66, -7.91, 28.88], [-3.82, -8.18, 27.38], [-7.66, -7.72, 26.72], [-2.95, -7.71, 25.08], [-6.37, -6.12, 45.09], [-4.46, -6.13, 44.27], [-5.38, -7.96, 43.52], [-4.52, -6.12, 42.12], [-5.48, -7.96, 41.37], [-6.46, -6.12, 40.62], [-5.59, -7.96, 39.16], [-6.55, -6.12, 38.42], [-4.55, -6.12, 37.68], [-6.57, -6.12, 36.23], [-4.58, -6.12, 35.48], [-5.54, -7.96, 34.74], [-4.6, -6.12, 33.29], [-5.56, -7.96, 32.55], [-6.52, -6.12, 31.8], [-5.69, -7.95, 30.36], [-6.56, -6.18, 29.61], [-4.53, -6.13, 28.97], [-6.42, -6.28, 27.41], [-4.59, -6.34, 26.42], [-5.87, -8.01, 25.61], [-3.41, -0.62, 45.09], [-1.5, -0.62, 44.27], [-2.42, -2.45, 43.52], [-1.56, -0.62, 42.12], [-2.53, -2.45, 41.37], [-3.5, -0.62, 40.62], [-2.63, -2.45, 39.16], [-3.59, -0.62, 38.42], [-1.59, -0.62, 37.68], [-3.62, -0.62, 36.23], [-1.62, -0.62, 35.48], [-2.58, -2.45, 34.74], [-1.64, -0.62, 33.29], [-2.6, -2.45, 32.55], [-3.57, -0.62, 31.8], [-2.67, -2.48, 30.41], [-3.72, -0.7, 29.64], [-1.82, -0.63, 28.91], [-3.95, -0.54, 27.34], [-1.99, -0.66, 26.73], [-2.77, -2.8, 26.23]], "relaxed_positions_A": [[-5.92, -2.87, 6.75], [-4.44, -2.38, 7.73], [-5.91, -1.17, 8.51], [-4.44, -3.58, 9.09], [-5.92, -4.62, 9.97], [-4.44, -0.85, 10.86], [-5.91, -3.14, 11.38], [-4.44, -2.29, 12.28], [-5.91, -1.4, 13.18], [-4.44, -3.69, 13.68], [-5.91, -4.59, 14.58], [-4.44, -0.9, 15.47], [-5.91, -3.19, 15.97], [-4.44, -2.29, 16.87], [-5.91, -1.4, 17.77], [-4.44, -3.69, 18.26], [-5.91, -4.59, 19.16], [-4.43, -0.88, 20.06], [-5.9, -3.19, 20.58], [-4.4, -2.29, 21.42], [-5.92, -1.39, 22.36], [-4.33, -3.62, 22.88], [-5.92, -4.32, 23.7], [-4.46, -0.89, 24.76], [-2.96, -2.87, 6.75], [-1.48, -2.38, 7.73], [-2.95, -1.17, 8.51], [-1.48, -3.58, 9.09], [-2.97, -4.62, 9.97], [-1.48, -0.85, 10.86], [-2.96, -3.14, 11.38], [-1.48, -2.29, 12.28], [-2.96, -1.4, 13.18], [-1.48, -3.69, 13.68], [-2.96, -4.59, 14.58], [-1.48, -0.9, 15.47], [-2.96, -3.19, 15.97], [-1.48, -2.29, 16.87], [-2.96, -1.4, 17.77], [-1.48, -3.69, 18.26], [-2.96, -4.59, 19.16], [-1.49, -0.89, 20.05], [-2.97, -3.17, 20.54], [-1.43, -2.22, 21.49], [-2.95, -1.36, 22.39], [-1.56, -3.67, 22.79], [-2.95, -4.78, 23.63], [-1.47, -0.82, 24.75], [-5.92, -7.46, 6.75], [-4.44, -6.96, 7.73], [-5.91, -5.76, 8.51], [-4.44, -8.17, 9.09], [-2.97, -0.03, 9.97], [-4.44, -5.44, 10.86], [-5.91, -7.72, 11.38], [-4.44, -6.88, 12.28], [-5.91, -5.98, 13.18], [-4.44, -8.28, 13.68], [-2.96, 0.0, 14.58], [-4.44, -5.49, 15.47], [-5.91, -7.78, 15.97], [-4.44, -6.88, 16.87], [-5.91, -5.98, 17.77], [-4.44, -8.28, 18.26], [-2.96, 0.0, 19.16], [-4.43, -5.49, 20.06], [-5.92, -7.79, 20.56], [-4.53, -6.88, 21.5], [-5.93, -5.97, 22.32], [-4.49, -8.24, 22.88], [-3.04, -0.04, 23.79], [-4.47, -5.4, 24.61], [-2.96, -7.46, 6.75], [-7.4, -6.96, 7.73], [-2.95, -5.76, 8.51], [-7.39, -8.17, 9.09], [-5.92, -0.03, 9.97], [-7.39, -5.44, 10.86], [-2.96, -7.72, 11.38], [-7.39, -6.88, 12.28], [-2.96, -5.98, 13.18], [-7.39, -8.28, 13.68], [0.0, 0.0, 14.58], [-7.39, -5.49, 15.47], [-2.96, -7.78, 15.97], [-7.39, -6.88, 16.87], [-2.96, -5.98, 17.77], [-7.39, -8.28, 18.26], [0.0, 0.0, 19.16], [-7.4, -5.49, 20.06], [-2.96, -7.8, 20.57], [-7.4, -6.94, 21.4], [-2.95, -6.03, 22.36], [-7.35, -8.25, 22.89], [-3.01, -9.05, 23.85], [-7.4, -5.22, 24.75], [-6.36, -2.46, 45.08], [-4.45, -2.47, 44.26], [-5.37, -4.3, 43.51], [-4.51, -2.46, 42.11], [-5.47, -4.29, 41.36], [-6.45, -2.46, 40.61], [-5.58, -4.29, 39.16], [-6.54, -2.46, 38.41], [-4.54, -2.46, 37.67], [-6.56, -2.46, 36.22], [-4.56, -2.46, 35.47], [-5.53, -4.29, 34.73], [-4.59, -2.46, 33.28], [-5.55, -4.29, 32.54], [-6.51, -2.46, 31.79], [-5.69, -4.28, 30.31], [-6.61, -2.45, 29.55], [-4.51, -2.53, 28.81], [-6.55, -2.12, 27.38], [-4.69, -2.4, 26.48], [-6.0, -3.14, 25.05], [-3.4, -4.29, 45.08], [-1.49, -4.3, 44.26], [-2.41, -6.13, 43.51], [-1.55, -4.3, 42.11], [-2.51, -6.13, 41.36], [-3.49, -4.3, 40.61], [-2.62, -6.13, 39.16], [-3.58, -4.29, 38.41], [-1.58, -4.29, 37.67], [-3.6, -4.29, 36.22], [-1.61, -4.29, 35.47], [-2.57, -6.13, 34.73], [-1.63, -4.29, 33.28], [-2.59, -6.13, 32.54], [-3.55, -4.29, 31.79], [-2.6, -6.08, 30.38], [-3.66, -4.33, 29.67], [-1.74, -4.18, 28.7], [-5.11, -4.34, 27.0], [-7.23, -4.25, 26.65], [-2.75, -5.81, 26.89], [-3.4, -7.96, 45.08], [-7.41, -7.97, 44.26], [-5.37, -0.63, 43.51], [-7.46, -7.97, 42.11], [-5.47, -0.62, 41.36], [-3.49, -7.96, 40.61], [-5.58, -0.62, 39.16], [-3.58, -7.96, 38.41], [-7.5, -7.96, 37.67], [-3.6, -7.96, 36.22], [-7.52, -7.96, 35.47], [-5.53, -0.62, 34.73], [-7.55, -7.96, 33.28], [-5.55, -0.62, 32.54], [-3.55, -7.96, 31.79], [-5.68, -0.65, 30.3], [-3.69, -7.95, 29.58], [-7.65, -7.91, 28.87], [-3.82, -8.19, 27.37], [-7.66, -7.72, 26.71], [-2.96, -7.72, 25.07], [-6.36, -6.13, 45.08], [-4.45, -6.14, 44.26], [-5.37, -7.97, 43.51], [-4.51, -6.13, 42.11], [-5.47, -7.96, 41.36], [-6.45, -6.13, 40.61], [-5.58, -7.96, 39.16], [-6.54, -6.13, 38.41], [-4.54, -6.13, 37.67], [-6.56, -6.13, 36.22], [-4.56, -6.13, 35.47], [-5.53, -7.96, 34.73], [-4.59, -6.13, 33.28], [-5.55, -7.96, 32.54], [-6.51, -6.13, 31.79], [-5.68, -7.95, 30.35], [-6.56, -6.18, 29.59], [-4.53, -6.14, 28.95], [-6.42, -6.29, 27.4], [-4.58, -6.34, 26.42], [-5.87, -8.03, 25.6], [-3.4, -0.62, 45.08], [-1.49, -0.63, 44.26], [-2.41, -2.46, 43.51], [-1.55, -0.63, 42.11], [-2.51, -2.46, 41.36], [-3.49, -0.62, 40.61], [-2.62, -2.46, 39.16], [-3.58, -0.62, 38.41], [-1.58, -0.62, 37.67], [-3.6, -0.62, 36.22], [-1.61, -0.62, 35.47], [-2.57, -2.46, 34.73], [-1.63, -0.62, 33.28], [-2.59, -2.46, 32.54], [-3.55, -0.62, 31.79], [-2.66, -2.48, 30.4], [-3.71, -0.7, 29.62], [-1.82, -0.65, 28.9], [-3.95, -0.54, 27.34], [-1.99, -0.67, 26.72], [-2.76, -2.81, 26.24]], "largest_force_eV_per_A": 0.065}, "notes_on_the_results": {"warnings": ["The joined cell has rearranged, moving an atom of O in HfO₂ by 2.3 Å, and another search could end elsewhere."]}, "run_times": ["structure search with the learned potential PET-MAD and D3 (201 atoms): 562 s on 16 vCPUs (AMD EPYC).", "r²SCAN+rVV10 potentials and edges of a bulk crystal in our DFT code, 2 runs (3 to 6 atoms): 4 to 7 s each on 16 vCPUs (AMD EPYC, Intel Xeon).", "HSE06 band edges of a bulk crystal in our DFT code, 2 runs (3 to 6 atoms): 6 to 8 s each on 16 vCPUs (AMD EPYC, Intel Xeon).", "r²SCAN+rVV10 relaxation of a slab in our DFT code, 3 runs (96 to 201 atoms): 56 to 1,292 s each on 16 vCPUs (AMD EPYC).", "r²SCAN+rVV10 single point of a slab in our DFT code, 3 runs (96 to 201 atoms): 33 to 219 s each on 16 vCPUs (AMD EPYC)."]}